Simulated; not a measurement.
{"reaction": "NbH3Cp2 + CH3OH → NbH3(CH3O)Cp + CpH", "what": "Protolysis in the gas: the CH3O of CH3OH takes the place of Cp on Nb, and that leaves with its H.", "abbreviations": {"CpH": "cyclopentadiene, C5H6", "Cp": "cyclopentadienyl, C5H5"}, "about": "One reaction of two uncharged molecules in the gas. The first is a precursor for atomic layer or chemical vapour deposition, a fragment of one or the product of its earlier exchanges, and the other a co-reactant, etchant, by-product or radical that it may meet. Such reactions run where doses overlap, and are only analogues of those on a surface. The reaction was listed by rule, so the same pair may react faster in another way, and its molecules may never have been made. Each is taken as a monomer, though some, such as BH3 and many of Al's, dimerise. Formulas show which atoms are joined, and no multiple bonds.", "method": {"program": "PySCF 2.15.1, in Gaussian basis sets with density fitting. Elements beyond Kr have scalar-relativistic core potentials, and lighter ones no relativity.", "search": "The learned potential OrbMol-v2 searched each molecule's shapes, conformers and spins. It sought the path from random guesses with the bonds half made, and by drawing the free molecules together, and followed each saddle down on both sides. Isomers of one complex are taken to interconvert freely.", "structures": "The lowest few forms of each molecule and the lowest path's saddles were relaxed in ωB97X-D3(BJ), in def2-TZVP with def2-SVP on C and H. So were that path's intermediates, and the reactants' complex and the deepest one where the potential binds them by over 34 kJ/mol, in one whole spin. That functional also gave the harmonic vibrations (by finite differences), the dipoles, the Mayer bond orders and the Hirshfeld charges, whose free atoms are spherical, spin-restricted Hartree–Fock ones.", "energies": "Single points on those structures in def2-TZVPD, with no counterpoise correction. ωB97M-V is the main method, and each molecule has the spin that is lowest in it. Open shells are unrestricted, and so is a singlet saddle, pair's complex or molecule with a partly filled d shell, where ωB97X-D3(BJ) finds that lower. Those states were tested for stability only in that functional, from which the others start. The d⁰ molecules of Cr, Ru and Os were tested too, unless a doubt says otherwise, but are taken as open shells only where all four functionals prefer that by 8 kJ/mol or more, since exact exchange favours it. Other singlet molecules are restricted and untested. r²SCAN has no exact exchange, and usually puts barriers too low. Spin–orbit coupling is left out, but for the levels of free O, OH and halogen atoms, which are from separate first-order PBE0 runs in our DFT code.", "thermal_terms": "Ideal gases at 1 bar, of rigid rotors with unscaled harmonic vibrations, each in one conformer. The entropy of modes under about 100 cm⁻¹ is damped by Grimme's formula. All the methods share these terms.", "rates": "Transition-state theory from the free reactants over each saddle, with Eckart's tunnelling. That is in series with their meeting, as hard spheres 5 Å across, and with the products' parting, by detailed balance with such a meeting (or for a single product, with its falling apart at kT/h). They're forward rates, in the limit of high pressure, with any complex in a steady state. An error of 10 kJ/mol changes one eightfold at 300 °C. The shared entropies' error can be tenfold too, and isn't in the spread."}, "known_errors": ["Against measurements on small molecules, ωB97M-V missed three of our five marks. Its reaction enthalpies are off by 7 kJ/mol on average (8%) in 27 cases with no transition metal, which passed, and by 20 (24%) in 14 with one, which missed. Its 16 rates of abstraction are off threefold on average, which passed. Its 12 other rates are off twentyfold, and their changes between like cases by 106%, which missed. The worst are its only two of transition metals: Ti(NMe2)4 with NH3 is ten million times too slow, for no known reason, and Fe(CO)4 with H2, which changes spin, 20,000 times too fast. Its 20 activation energies are off by 7 kJ/mol (42%), which missed. In that order CCSD(T), which lacks that Ti case, is off by 6%, 16%, elevenfold, eightfold and 21%. Four more cases have no calculated rate. Nearly all the rates are of silanes and germanes, and none is of Mo, W, Ru, Rh or Ir, nor of an exchange between centres, a silylation, an addition to an oxo or a transfer of O.", "In 47 random cases with a rate, most of them small, a separate search from other random starts gave one over ten times higher in 1 (2%), by 300,000 times, and over ten times lower in 2.", "DFT refines only the potential's lowest saddle for a stage, unless that fails. "], "molecules": {"NbH3Cp2": {"spin": "singlet", "reacting_bonds": ["Nb–C 2.37 Å, order 0.43; summed over that group's 5 donor atoms, 2.02"], "charges_e": ["Nb +0.41"], "dipole_D": 2.47, "symmetry_number": 2}, "CH3OH": {"spin": "singlet", "reacting_bonds": ["H–O 0.96 Å, order 0.98"], "dipole_D": 1.78, "symmetry_number": 1}, "NbH3(CH3O)Cp": {"spin": "singlet", "reacting_bonds": ["Nb–O 1.86 Å, order 0.98"], "charges_e": ["Nb +0.55"], "dipole_D": 2.85, "symmetry_number": 1}, "CpH": {"spin": "singlet", "reacting_bonds": ["H–C 1.11 Å, order 0.92"], "dipole_D": 0.49, "symmetry_number": 2}}, "reaction_enthalpy_at_298_K_kJ_mol": {"ωB97M-V": 96.7, "PW6B95-D3(BJ)": 105.2, "PBE0-D3(BJ)": 103.3, "r²SCAN-D4": 84.8, "range": "20.4 kJ/mol, 21% of their mean size", "signs": "agree"}, "of_which_zero_point_kJ_mol": -7.7, "reaction_entropy_at_298_K_J_mol_K": 42.5, "ωB97M-V_reaction_free_energy_at_1_bar_kJ_mol": {"100 °C": 81.4, "200 °C": 77.9, "300 °C": 74.6, "400 °C": 71.3}, "paths": [{"whole_spin": "singlet", "tries": 160, "path": "The lowest found. A lower one may exist.", "stages": [{"saddle_between": "the reactants' complex and the products' complex, by descents on the potential, whose saddle is like this one", "imaginary_mode_cm-1": "1072i", "enthalpy_over_the_free_reactants_at_298_K_kJ_mol": {"ωB97M-V": 150.3, "PW6B95-D3(BJ)": 152.8, "PBE0-D3(BJ)": 141.5, "r²SCAN-D4": 120.5, "range": "32.3 kJ/mol, 23% of their mean size", "signs": "agree"}, "of_which_zero_point_kJ_mol": -10.8, "entropy_at_298_K_J_mol_K": -145.6, "parting": ["Nb–C 2.73 Å, order 0.26; summed over that group's 5 donor atoms, 0.54", "H–O 1.29 Å, order 0.34"], "forming": ["Nb–O 2.02 Å, order 0.58", "H–C 1.33 Å, order 0.55"], "charge_on_the_first_reactants_atoms_e": -0.01, "structure_Å": "Nb 0.00 0.00 0.00; C 0.22 2.27 2.93; H 0.88 2.77 3.64; C -0.19 2.84 1.67; H 0.32 3.63 1.13; C -1.27 2.10 1.20; H -1.81 2.32 0.28; C -1.65 1.14 2.23; H -2.49 0.45 2.18; C -0.78 1.27 3.28; H -0.77 0.68 4.20; C -0.67 -1.07 -2.01; H 0.04 -1.24 -2.83; C -1.52 0.06 -1.87; H -1.57 0.91 -2.54; C -2.29 -0.13 -0.70; H -3.04 0.55 -0.31; C -1.92 -1.37 -0.12; H -2.33 -1.80 0.80; C -0.94 -1.97 -0.95; H -0.48 -2.95 -0.80; H 1.29 -0.20 -1.10; H 1.00 -1.40 0.09; H 0.40 1.27 -1.10; C 2.65 0.02 1.71; H 3.35 0.21 0.88; H 3.03 0.54 2.61; H 2.62 -1.06 1.91; O 1.37 0.51 1.39; H 0.95 1.40 2.23"}]}], "rates": {"°C": [100, 200, 300, 400], "log10_rate_constant_cm3_per_molecule_and_s": {"ωB97M-V": [-34.8, -30.4, -27.4, -25.4], "PW6B95-D3(BJ)": [-35.2, -30.7, -27.7, -25.6], "PBE0-D3(BJ)": [-33.6, -29.4, -26.7, -24.7], "r²SCAN-D4": [-30.6, -27.1, -24.7, -23.1], "range": [4.6, 3.6, 3.0, 2.5]}, "ωB97M-V_log10_chance_per_collision": [-25.4, -21.0, -18.2, -16.1], "ωB97M-V_limited_at_300_°C_by": "a saddle", "ωB97M-V_tunnelling_factor_at_the_highest_saddle": [2.2, 1.6, 1.4, 1.3]}, "run_times": ["search over shapes, conformers and spins, with the learned potential OrbMol-v2, 4 runs (6 to 24 atoms): 12 to 170 s each on 4 vCPUs (AMD EPYC).", "ωB97X-D3(BJ) relaxations and vibrations, and single points in four functionals, in PySCF, 2 runs (19 to 24 atoms): 994 to 2,038 s each on 8 vCPUs (AMD EPYC).", "ωB97X-D3(BJ) relaxations and vibrations, and single points in four functionals, in PySCF, 2 runs (6 to 11 atoms): 31 to 154 s each on 4 vCPUs (AMD EPYC).", "search for a reaction's path, with the learned potential OrbMol-v2, 2 runs (30 atoms): 930 to 2,146 s each on 16 vCPUs (AMD EPYC, Intel Xeon).", "ωB97X-D3(BJ) saddle search and vibrations, and single points in four functionals, in PySCF (30 atoms): 2,471 s on 16 vCPUs (Intel Xeon)."]}